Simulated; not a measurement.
{"formula": "Cs3GaGe2O7", "space_group": "C2/c", "property": "relaxed structure and formation energy", "method": {"name": "r²SCAN", "program": "dft", "known_error": "On oxides and halides in our tests, it missed measured formation enthalpies by 0.07 eV per atom and volumes by 1% on average. Its competing phases and elements may have used any of our builds. Put on one zero, their energies agreed within 0.13 meV per atom in nine of ten, but about one magnetic run in fifty ended in another state."}, "notes": ["A learned potential took the relaxation's first steps, and DFT finished it. No distortion of lower symmetry was looked for, except any that an order of spins or orbitals brings, so the crystal may be unstable against one.", "The hull is built from a list of measured and predicted phases of these elements, in the same method. Most of those were relaxed by a learned potential and then loosely by DFT, which in a few left the potential's cell as it was.", "A label such as Cs1 counts that element's sites, in the structure's order.", "The formation energy is relative to bcc Cs, α-Ga, diamond Ge and O₂ molecules.", "Our list of phases has no other structure of this formula, so none was compared.", "The gap in r²SCAN is typically 20 to 30% too narrow, by our tests."], "values": {"formation_energy_eV_per_atom": -1.996, "energy_above_hull_meV_per_atom": 0, "cohesive_energy_eV_per_atom": 4.5, "band_gap_eV": 3.95, "gap_is_direct": true, "least_direct_gap_eV": 3.95, "density_g_per_cm3": 4.65, "volume_Å3_per_atom": 19.94, "magnetic_order": "none", "dimensions_of_bonding": 3, "is_polar": false, "nearest_neighbours_Å": {"Ge–O": 1.71, "Ga–O": 1.84, "Cs–O": 2.93}, "neighbours": {"Cs1": "10 O at 3.18 to 3.64 Å and 2 Ge at 3.56 Å", "Cs2": "9 O at 2.93 to 3.54 Å", "Ga": "4 O at 1.84 Å [GaO₄ tetrahedron, angles 103 to 116°]", "Ge": "4 O (1 at 1.71, 2 at 1.77 and 1 at 1.80 Å) [GeO₄ tetrahedron, angles 105 to 111°]", "O1": "2 Ge at 1.80 Å (132° apart) and 4 Cs (2 at 3.36 and 2 at 3.54 Å)", "O2": "1 Ge at 1.77 Å, 1 Ga at 1.84 Å (Ge–O–Ga 123°) and 4 Cs at 3.26 to 3.64 Å", "O3": "1 Ge at 1.71 Å and 5 Cs at 2.93 to 3.34 Å", "O4": "1 Ge at 1.77 Å, 1 Ga at 1.84 Å (Ge–O–Ga 125°) and 3 Cs (1 at 3.20, 1 at 3.31 and 1 at 3.53 Å)"}, "shortest_distances_of_other_pairs_Å": {"Ga–Ge": 3.18, "Ge–Ge": 3.28, "Cs–Ga": 3.6, "Cs–Cs": 3.87}, "lowest_mixture_of_other_formulas": [{"formula": "Cs4Ge3O8", "space_group": "P-1", "share_of_atoms": 0.577, "formation_energy_eV_per_atom": -1.919, "structure_is_by_analogy": true}, {"formula": "Cs2Ga2Ge3O10", "space_group": "C2", "share_of_atoms": 0.218, "formation_energy_eV_per_atom": -2.008, "structure_is_by_analogy": true}, {"formula": "CsGaO2", "space_group": "Cmce", "share_of_atoms": 0.205, "formation_energy_eV_per_atom": -1.995, "structure_is_by_analogy": true}], "energy_above_that_mixture_meV_per_atom": -42}, "structure": {"cell": {"a": 9.712, "b": 17.292, "c": 7.687, "beta": 126.59}, "sites": [["Cs", "4e", 0, 0.0119, 0.25], ["Cs", "8f", 0.212, 0.1954, 0.7309], ["Ga", "4e", 0, 0.4411, 0.25], ["Ge", "8f", 0.1646, 0.4005, 0.7409], ["O", "4e", 0, 0.6416, 0.25], ["O", "8f", 0.1086, 0.3745, 0.4833], ["O", "8f", 0.1402, 0.1364, 0.0553], ["O", "8f", 0.1646, 0.4974, 0.2596]], "relaxed_in": "r²SCAN", "before_relaxation": {"source": "a guess, made by putting other elements into another crystal's structure, and relaxing or resizing it with learned potentials", "space_group": "C2/c", "cell": {"a": 9.699, "b": 17.399, "c": 7.696, "beta": 126.75}, "sites": [["Cs", "4e", 0, 0.0132, 0.25], ["Cs", "8f", 0.2148, 0.1953, 0.7331], ["Ga", "4e", 0, 0.4425, 0.25], ["Ge", "8f", 0.165, 0.3997, 0.7414], ["O", "4e", 0, 0.6425, 0.25], ["O", "8f", 0.1075, 0.3755, 0.4821], ["O", "8f", 0.1393, 0.1375, 0.0553], ["O", "8f", 0.1657, 0.4989, 0.2627]]}}, "notes_on_the_results": {"notes": ["Through its 4 O, Ga shares corners with 4 Ge. Through its 4 O, Ge shares corners with 2 Ga and 1 Ge (Ge–O–Ge 132°). That count leaves out Cs.", "The relaxed crystal is itself among the listed phases, one built by analogy with a form of Cs₃AlGe₂O₇.", "No moments survive from a start with parallel spins.", "The band gap is direct, at Γ."]}, "run_times": {"relaxation_and_ground_state": ["The learned potential PET-MAD, first guess at the structure, which DFT may not use (26 atoms): 11 s on 4 vCPUs (Intel Xeon).", "r²SCAN single point, 2 runs (26 atoms): 11 s (3×3×3 k-mesh, spin-polarised) and 18 s (72 k-points) on 16 vCPUs (Intel Xeon).", "r²SCAN relaxation (26 atoms, 3×3×3 k-mesh, 5 steps): 15 s on 16 vCPUs (Intel Xeon).", "r²SCAN single point with band energies, 2 runs (26 atoms, 3×3×3 k-mesh): 9 s (bands at 6 k-points) and 35 s (bands at 66 k-points) on 16 vCPUs (Intel Xeon).", "Together these used 24 vCPU-minutes."]}}